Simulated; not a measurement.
{"property": "how strain changes a point defect's energies", "host": "silicon", "formula": "Si", "defect": "S on a site of Si paired with Zn on a site of Si", "symbol": "S_Si–Zn_Si", "method": "Plane-wave PAW DFT, in a supercell of 256 sites with one k-point away from Γ, Gaussian smearing of 0.01 eV and no symmetry, at 0 K and without vibrations, dispersion or spin–orbit coupling. Each charge starts from its own lowest site, structure and spin, which a search of many sites, rebonded shapes and random moves had found in r²SCAN and HSE06, without strain and with an older build. HSE06 relaxed the atoms to 0.005 eV/Å without strain, and to 0.01 at each strain of the series. DD-r²SCAN and r²SCAN each moved the atoms again, without strain. Each method has its own lattice and elastic constants, and its cutoff's middle is 390 eV in HSE06, 450 eV in DD-r²SCAN and 450 eV in r²SCAN. DD-r²SCAN is a dielectric-dependent global hybrid on r²SCAN, whose 8.5% of exact exchange is the inverse of r²SCAN's optical permittivity. G₀W₀ gives only the slope of the host's gap, on r²SCAN's orbitals and lattice and among 6×6×6 k-points, and warned that its gap or screening isn't converged. Each relaxed cell was searched for lower electronic states, with an open shell's net spin held. A strained one starts from the unstrained structure and magnetic order, so another form may come lower under strain. Dipoles come from the stress less the perfect supercell's, averaged over the defect's own symmetry. Charged formation energies have Kumagai and Oba's correction, with r²SCAN's static permittivity and its slope in the strain. Their dipoles take the band edge's own slope, in place of the program's estimated offset.", "known_error": "Against measurements, and as a share of their mean size, HSE06 missed the volumes of 12 dopants in Si, Ge, GaAs and diamond by 20% on average, the pressure shifts of 16 levels in Si, Ge, GaAs and InP by 19%, and the traceless dipoles of 6 defects in Si and diamond by 26%, with every clear sign right. Most of those levels' shifts are largely the band's own. No other host was checked, and so no oxide or nitride.", "definitions": "Strain and stress are positive in tension. The conventional cell's a lies along x and its b in the plane of x and y, and tensors are listed as xx, yy, zz, yz, xz and xy. The elastic dipole is minus the formation energy's slope in the strain, with the atoms' chemical potentials fixed. The relaxation volume is that energy's slope in the pressure, where 1 Å³ is 6.24 meV/GPa. It's the crystal's change of volume at a fixed number of sites. An atom's listed neighbours are only its nearest, and may leave out bonds that are over about a tenth longer. A charged defect's values depend on where its electrons go, and have the Fermi level tied to the valence band's top unless they name the conduction band. Where a strain splits either edge, dipoles and slopes take its mean, while the series takes the highest valence state and the lowest conduction one. Under biaxial strain the crystal is a film on the named plane with a free face, and under uniaxial stress a bar along the named direction with free sides, both by linear elasticity. Slopes are for the printed orientation under each equivalent plane or direction. The series takes at each sign the one that lowers the energy most, as if the defect could turn. Each charge is oriented and turned by itself, so the difference of two charges' printed slopes needn't be a level's.", "notes": [], "host_crystal": {"space_group": "Fd-3m", "a_b_c_Å": {"HSE06": [5.439, 5.439, 5.439], "DD-r²SCAN": [5.438, 5.438, 5.438], "r²SCAN": [5.444, 5.444, 5.444]}, "volume_per_atom_Å3": {"HSE06": 20.11, "DD-r²SCAN": 20.1, "r²SCAN": 20.17}, "bulk_modulus_GPa": {"HSE06": 98, "DD-r²SCAN": 99, "r²SCAN": 97}, "elastic_constants_in_HSE06_GPa": {"C11": 169, "C12": 63, "C44": 81}, "band_gap_eV": {"HSE06": 1.14, "DD-r²SCAN": 1.13, "r²SCAN": 0.77}, "gap_under_pressure_meV_per_GPa": {"HSE06": -17.8, "DD-r²SCAN": -17.0, "r²SCAN": -17.7, "G₀W₀": -15.4}, "dipole_to_add_per_unit_charge_for_the_conduction_band_in_HSE06_eV": [-1.7, -1.7, -1.7, 0.0, 0.0, 0.0]}, "states": [{"charge": 1, "net_spin_μB": 1, "structure_in_HSE06": {"point_group_within_0.04_Å": "m", "in_words": "One Zn has 3 Si at 2.36 to 2.48 Å and 1 S at 2.58 Å, and lies on a site of Si, which in the perfect crystal has 4 neighbours at a mean 2.35 Å. One S has 3 Si at 2.34 to 2.35 Å and 1 Zn at 2.58 Å, and lies 0.15 Å from a site of Si, which in the perfect crystal has 4 neighbours at a mean 2.35 Å. The largest moments, in μB, are 0.23 on Si and 0.14 on Zn.", "nearest_atoms_Å": ["S -0.73 0.73 0.77", "Zn 0.73 -0.73 -0.77", "Si 0.70 2.05 2.07", "Si -2.05 -0.70 2.07", "Si -2.04 2.04 -0.67", "Si -0.69 -2.14 -2.02", "Si 2.14 0.69 -2.02", "Si 2.13 -2.13 0.72"]}, "Bader_charges_and_volumes_in_HSE06": "Zn +0.27 e and 17.7 Å³; S -1.31 e and 26.4 Å³", "elastic_dipole_eV": {"HSE06": [2.3, 2.3, -0.7, 2.5, -2.5, 1.2], "DD-r²SCAN": [1.8, 1.8, -1.2, 2.6, -2.6, 1.3], "r²SCAN": [1.6, 1.6, -1.3, 2.5, -2.5, 1.3]}, "relaxation_volume_Å3": {"HSE06": 2.1, "DD-r²SCAN": 1.3, "r²SCAN": 1.1}, "relaxation_volume_with_the_Fermi_level_at_the_conduction_band_Å3": {"HSE06": -0.8, "DD-r²SCAN": -1.5, "r²SCAN": -1.8}, "slopes_of_the_formation_energy": {"meV_per_%_of_biaxial_strain": {"(0 0 1)": {"HSE06": -50, "DD-r²SCAN": -45, "r²SCAN": -42}, "(0 1 0), (1 0 0)": {"HSE06": 1, "DD-r²SCAN": 8, "r²SCAN": 9}}, "meV_per_%_of_strain_under_uniaxial_stress": {"[1 1 0]": {"HSE06": -36, "DD-r²SCAN": -34, "r²SCAN": -33}, "[1 -1 0]": {"HSE06": -11, "DD-r²SCAN": -7, "r²SCAN": -6}, "[1 0 -1], [0 1 1]": {"HSE06": -26, "DD-r²SCAN": -24, "r²SCAN": -23}, "[1 0 1], [0 1 -1]": {"HSE06": 27, "DD-r²SCAN": 31, "r²SCAN": 31}}}}, {"charge": 0, "net_spin_μB": 0, "structure_in_HSE06": {"point_group_within_0.04_Å": "3m", "in_words": "One Zn has 3 Si at 2.35 Å and 1 S at 2.61 Å, and lies on a site of Si, which in the perfect crystal has 4 neighbours at a mean 2.35 Å. One S has 3 Si at 2.33 Å and 1 Zn at 2.61 Å, and lies 0.15 Å from a site of Si, which in the perfect crystal has 4 neighbours at a mean 2.35 Å.", "nearest_atoms_Å": ["S -0.75 0.75 0.75", "Zn 0.75 -0.75 -0.75", "Si 0.68 2.05 2.05", "Si -2.05 2.05 -0.68", "Si -2.05 -0.68 2.05", "Si -0.70 -2.06 -2.06", "Si 2.06 0.70 -2.06", "Si 2.06 -2.06 0.70"]}, "Bader_charges_and_volumes_in_HSE06": "Zn +0.27 e and 17.2 Å³; S -1.32 e and 26.3 Å³", "elastic_dipole_eV": {"HSE06": [0.7, 0.7, 0.7, 0.0, 0.0, 0.0], "DD-r²SCAN": [0.2, 0.2, 0.2, 0.0, 0.0, 0.0], "r²SCAN": [0.1, 0.1, 0.1, -0.1, 0.1, 0.1]}, "relaxation_volume_Å3": {"HSE06": 1.1, "DD-r²SCAN": 0.4, "r²SCAN": 0.2}, "slopes_of_the_formation_energy": {"meV_per_%_of_biaxial_strain": {"(0 0 1), (0 1 0), (1 0 0)": {"HSE06": -8, "DD-r²SCAN": -3, "r²SCAN": -2}}, "meV_per_%_of_strain_under_uniaxial_stress": {"[1 1 0], [1 -1 0], [1 0 -1], [0 1 1], [1 0 1], [0 1 -1]": {"HSE06": -4, "DD-r²SCAN": -1, "r²SCAN": -1}}}}], "levels": [{"transition": "(+1/0)", "notes": ["In r²SCAN it lies outside the gap."], "above_the_valence_band_eV": {"HSE06": 0.04, "DD-r²SCAN": 0.03, "r²SCAN": -0.1}, "growth_of_its_distance_from_the_valence_band_meV_per_GPa": {"HSE06": -6, "DD-r²SCAN": -6, "r²SCAN": -5}, "growth_of_its_distance_from_the_conduction_band_meV_per_GPa": {"HSE06": -11, "DD-r²SCAN": -11, "r²SCAN": -12}}], "agreement_of_the_methods": "Each of the defect's volumes and slopes has 3 methods. Of the 12 that aren't close to zero, they agree on every sign, and their range is a median 29% of the largest size. They agree on the order of the charges' volumes.", "series_in_HSE06": {"hydrostatic_pressure": {"volume_change_%": [-1.5, 0.0, 1.5], "pressure_GPa": [1.52, 0.0, -1.42], "band_gap_eV": [1.109, 1.136, 1.162], "charge_+1": {"change_in_formation_energy_meV": [17, 0, -22], "the_same_at_the_conduction_band_meV": [-10, 0, 4], "mean_distance_from_Zn_to_its_3_nearest_Si_Å": [2.384, 2.397, 2.409], "mean_distance_from_S_to_its_3_nearest_Si_Å": [2.329, 2.342, 2.354]}, "charge_0": {"change_in_formation_energy_meV": [7, 0, -13], "mean_distance_from_Zn_to_its_3_nearest_Si_Å": [2.338, 2.348, 2.358], "mean_distance_from_S_to_its_3_nearest_Si_Å": [2.321, 2.333, 2.345]}, "(+1/0)_above_the_valence_band_eV": [0.026, 0.036, 0.046]}, "biaxial_strain_on_(0 0 1)_unless_another_is_named": {"strain_%": [-2.0, -1.0, 0.0, 1.0, 2.0], "stress_GPa": [-3.92, -1.9, 0.0, 1.8, 3.49], "volume_change_per_unit_strain": 1.26, "band_gap_eV": [0.89, 1.015, 1.136, 0.965, 0.799], "rise_of_the_valence_top_beyond_its_mean_slope_meV": [97, 46, 0, 86, 169], "what_spin–orbit_coupling_would_add_to_that_rise_meV": [0, 0, 0, -14, -16], "charge_+1": {"plane": ["(0 1 0)", "(0 1 0)", null, "(0 0 1)", "(0 0 1)"], "change_in_formation_energy_meV": [9, 15, 0, 28, 41], "the_same_at_the_conduction_band_meV": [-237, -106, 0, -143, -296], "mean_distance_from_Zn_to_its_3_nearest_Si_Å": [2.373, 2.383, 2.397, 2.406, 2.417], "mean_distance_from_S_to_its_3_nearest_Si_Å": [2.321, 2.332, 2.342, 2.352, 2.362]}, "charge_0": {"change_in_formation_energy_meV": [-8, 2, 0, -14, -40], "mean_distance_from_Zn_to_its_3_nearest_Si_Å": [2.332, 2.34, 2.348, 2.357, 2.366], "mean_distance_from_S_to_its_3_nearest_Si_Å": [2.312, 2.322, 2.333, 2.343, 2.353]}, "(+1/0)_above_the_valence_band_eV": [0.02, 0.024, 0.036, -0.006, -0.045], "notes": ["At +1% and +2%, (+1/0) lies in the valence band, so the charge +1 isn't stable in the gap there, though the supercell holds it."]}, "uniaxial_stress_along_[1 1 0]_unless_another_is_named": {"strain_%": [-1.0, 0.0, 1.0], "stress_GPa": [-1.76, 0.0, 1.7], "volume_change_per_unit_strain": 0.59, "band_gap_eV": [1.027, 1.136, 1.048], "rise_of_the_valence_top_beyond_its_mean_slope_meV": [74, 0, 40], "what_spin–orbit_coupling_would_add_to_that_rise_meV": [-13, 0, -5], "charge_+1": {"direction": ["[1 0 1]", null, "[1 1 0]"], "change_in_formation_energy_meV": [18, 0, 2], "the_same_at_the_conduction_band_meV": [-91, 0, -86], "mean_distance_from_Zn_to_its_3_nearest_Si_Å": [2.386, 2.397, 2.403], "mean_distance_from_S_to_its_3_nearest_Si_Å": [2.335, 2.342, 2.35]}, "charge_0": {"direction": ["[1 -1 0]", null, "[1 1 0]"], "change_in_formation_energy_meV": [0, 0, -6], "mean_distance_from_Zn_to_its_3_nearest_Si_Å": [2.346, 2.348, 2.355], "mean_distance_from_S_to_its_3_nearest_Si_Å": [2.33, 2.333, 2.34]}, "(+1/0)_above_the_valence_band_eV": [0.018, 0.036, 0.028]}}, "run_times": ["HSE06 relaxation and search for lower states of the perfect supercell, in the DFT code (256 atoms): 30 s on one H200.", "HSE06 relaxation and search for lower states, in the DFT code, 2 runs (256 atoms): 38 to 65 s each on one H100.", "HSE06 relaxations and searches for lower states under strain of the perfect supercell, in the DFT code, 3 runs (256 atoms): 59 to 105 s each on one H100.", "HSE06 relaxations and searches for lower states under strain of the perfect supercell, in the DFT code, 3 runs (256 atoms): 61 to 65 s each on one H200.", "HSE06 relaxations and searches for lower states under strain, in the DFT code, 2 runs (256 atoms): 256 to 300 s each on one H100.", "DD-r²SCAN relaxation and search for lower states of the perfect supercell, in the DFT code (256 atoms): 47 s on one H200.", "DD-r²SCAN relaxation and search for lower states, in the DFT code, 2 runs (256 atoms): 50 to 68 s each on one H100.", "r²SCAN relaxation and search for lower states of the perfect supercell, in the DFT code (256 atoms): 158 s on 16 vCPUs (AMD EPYC).", "r²SCAN relaxation and search for lower states, in the DFT code, 2 runs (256 atoms): 268 to 462 s each on 16 vCPUs (AMD EPYC 9755, Intel Xeon 6975P-C)."]}